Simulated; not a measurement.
{"formula": "Ti6Mn5Rh", "space_group": "Immm", "property": "orbital make-up of the electronic states", "method": {"name": "r²SCAN, with Löwdin's projections of the states", "program": "our DFT code", "known_error": "In our tests on 61 crystals, our DFT code and VASP agreed within 0.05 eV on a centre and 1 point on a share nine times in ten, but another choice of orbitals often changes a share by 10 to 60% of itself, and typically moves a centre by 0.1 eV, or by 0.3 for an early metal's d and 0.7 for a metal's p."}, "notes": ["Our DFT code projects the states on free atoms' orbitals, made orthogonal by Löwdin's method, and our own script averages over energy, so counts and shares are approximate.", "A shell's centre is the mean energy of the middle 80% of its filled states, over all its element's atoms, and its marks are the means around their 10% and 90% points. Its count includes its share of the bonds, so a formally empty shell has one too.", "Energies are from the Fermi level, and states are counted down to −12 eV, or −17 for Ti 3d. A shell may have gaps between its marks, so its centre is a mean and needn't be a level. Weight in a distant band can pull a mark far out, and the centre too.", "Densities of states are of both spins, and are converged to about 5%, except beside narrow peaks and in dips. Those at the Fermi level are averaged over about 0.1 eV, so beside a steep edge they take in its tail.", "The rest of the states lies in shells that aren't named, such as most elements' outer s, or in no orbital, as between the atoms. Most metals' empty p shells aren't projected on, so their neighbours' counts and shares take in part of that weight.", "The remaining notes are on the crystal's structure and ground state.", "r²SCAN can give a metal moments that are too large, or that the real one lacks, and can choose the wrong order."], "values": {"filled_shells": {"Ti 3d": {"electrons_per_atom": 2.9, "centre_eV": -1.87, "lower_mark_eV": -3.7, "upper_mark_eV": -0.5}, "Mn 3d": {"electrons_per_atom": 5.9, "centre_eV": -1.8, "lower_mark_eV": -3.1, "upper_mark_eV": -0.5}, "Rh 4d": {"electrons_per_atom": 8.3, "centre_eV": -3.51, "lower_mark_eV": -4.3, "upper_mark_eV": -1.9}}, "states_at_the_fermi_level_per_eV_per_atom": 0.65, "mean_states_per_eV_per_atom_in_ranges_from_the_fermi_level": {"−1.5 to 0 eV": 1.19, "−0.3 to 0 eV": 0.8, "0 to 0.3 eV": 0.62, "0 to 1.5 eV": 0.8}, "shares_at_the_fermi_level_percent": {"Mn 3d": 50, "Ti 3d": 32, "Rh 4d": 2, "the rest": 16}, "states_at_the_fermi_level_per_eV_per_atom_of_its_element": {"Ti 3d": 0.41, "Mn 3d": 0.78, "Rh 4d": 0.15}}, "structure": {"cell": {"a": 4.275, "b": 6.047, "c": 12.751}, "sites": [["Ti", "4g", 0, 0.2449, 0], ["Ti", "8l", 0, 0.2526, 0.3309], ["Mn", "2b", 0, 0.5, 0.5], ["Mn", "4i", 0, 0, 0.1655], ["Mn", "4j", 0.5, 0, 0.331], ["Rh", "2c", 0.5, 0.5, 0]], "relaxed_in": "r²SCAN", "starting_structure": "a guess, made by putting other elements into another crystal's structure, and relaxing or resizing it with learned potentials"}, "ground_state": {"method": "r²SCAN", "program": "our DFT code", "energy_above_hull_meV_per_atom": 6, "magnetic_order": "ferrimagnetic"}, "notes_on_the_results": {"notes": ["Within 1.5 eV of the Fermi level the density of states, per eV and atom and averaged over about 0.1 eV, is highest (1.66) at the lower end of that range. Within 1.5 eV of the Fermi level it is lowest (0.50) at +0.40 eV."]}, "run_times": {"this_property": ["Our DFT code, r²SCAN single point with density of states (12 atoms, 9×9×9 k-mesh, 16×16×16 k-mesh for the density of states, spin-polarised): 2.5 min on 16 vCPUs (AMD EPYC)."]}}